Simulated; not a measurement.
{"formula": "Cu2Cr3GeS8", "space_group": "R-3m", "property": "phonon spectrum", "method": {"name": "harmonic phonons by finite displacements in r²SCAN", "program": "The DFT code for the forces and phonopy 4.13 for the interpolation, with our own scripts for the force constants and sums", "known_error": "In our tests on crystals that r²SCAN makes magnetic metals, the highest optical frequency at Γ, without any longitudinal shift, was typically 4% from the measured one and at worst 19% (12 crystals), but it gave a stable ferromagnet (hcp Co) a large imaginary mode in two programs."}, "notes": ["The force constants are from frozen waves at 4 distinct wavevectors, on a superlattice that is at least 13 Å across.", "The electrons are smeared by 0.15 eV, which weakens any anomaly that comes from the Fermi surface.", "The sums over the modes are given whether or not the crystal survives to each temperature, and leave out anharmonicity, thermal expansion, the electrons' part and the spins' part.", "The k-points can move a metal's low modes far: in our tests a denser mesh raised one by half in one metal, and made a large imaginary one real in another.", "An instability that the Fermi surface causes between the calculated wavevectors could be missed, as could a weak one to a uniform strain.", "The Debye temperature is that of a Debye spectrum with the same mean frequency, and can lie far from the usual one, which rests on the sound waves.", "The dispersion's lines are in the reciprocal axes of the conventional cell, and run from Γ up to the wave that doubles the primitive cell. A point with * is interpolated, which is least sure for the lowest branches, and can make a real mode imaginary.", "Wavevectors q are in the reciprocal axes of the conventional cell.", "The remaining notes are on the crystal's structure and ground state.", "Without a U, r²SCAN can turn an insulating sulfide or selenide with moments into a metal, as r²SCAN did GaV₄S₈ in our tests, though most such metals had no gap in HSE06 either.", "r²SCAN can give a metal moments that are too large, or that the real one lacks, and can choose the wrong order."], "values": {"has_imaginary_modes": false, "highest_frequency_cm-1": 385, "optical_frequencies_at_gamma_cm-1": [112, 112, 118, 124, 124, 128, 128, 131, 139, 182, 182, 223, 228, 228, 236, 236, 251, 252, 252, 255, 270, 270, 284, 286, 286, 302, 302, 305, 306, 309, 309, 335, 335, 335, 360, 360, 362, 383, 384], "frequencies_at_zone_boundary_cm-1": {"q = (1/2, 0, 1/2)": [72, 74, 93, 101, 112, 117, 121, 125, 131, 133, 161, 174, 175, 180, 189, 198, 204, 237, 248, 252, 257, 257, 269, 273, 276, 281, 285, 286, 290, 300, 302, 308, 312, 312, 336, 338, 339, 351, 352, 362, 376, 381], "q = (0, 0, 3/2)": [72, 72, 89, 89, 124, 124, 129, 130, 130, 157, 157, 161, 178, 186, 186, 217, 217, 237, 237, 253, 261, 261, 264, 264, 269, 284, 291, 291, 293, 299, 303, 303, 307, 307, 327, 327, 345, 350, 350, 364, 374, 384], "q = (0, 1/2, 1)": [86, 91, 97, 105, 119, 124, 128, 129, 137, 149, 170, 172, 172, 175, 182, 187, 206, 227, 242, 243, 259, 268, 273, 275, 279, 281, 284, 291, 291, 297, 301, 308, 310, 312, 336, 338, 347, 352, 357, 362, 366, 367]}, "dispersion_cm-1": {"(ζ, 0, 0)": {"ζ = 0": [0, 0, 0, 112, 112, 118, 124, 124, 128, 128, 131, 139, 182, 182, 223, 228, 228, 236, 236, 251, 252, 252, 255, 270, 270, 284, 286, 286, 302, 302, 305, 306, 309, 309, 335, 335, 335, 360, 360, 363, 383, 384], "ζ = 3/4*": [69, 78, 95, 109, 117, 120, 124, 128, 135, 141, 148, 149, 182, 187, 198, 207, 212, 239, 243, 248, 255, 256, 264, 270, 276, 283, 286, 289, 298, 299, 302, 306, 307, 310, 332, 337, 341, 346, 357, 366, 371, 380], "ζ = 3/2": [86, 91, 97, 105, 119, 124, 128, 129, 137, 149, 170, 172, 172, 175, 182, 187, 206, 227, 242, 243, 259, 268, 273, 275, 279, 281, 284, 291, 291, 297, 301, 308, 310, 312, 336, 338, 347, 352, 357, 362, 366, 367]}, "(ζ, ζ, 0)": {"ζ = 0": [0, 0, 0, 112, 112, 118, 124, 124, 128, 128, 131, 139, 182, 182, 223, 228, 228, 236, 236, 251, 252, 252, 255, 270, 270, 284, 286, 286, 302, 302, 305, 306, 309, 309, 335, 335, 335, 360, 360, 363, 383, 384], "ζ = 1/3*": [87, 95, 98, 101, 117, 121, 124, 126, 134, 140, 156, 161, 176, 183, 185, 197, 213, 219, 249, 252, 259, 260, 269, 269, 280, 281, 282, 289, 294, 297, 300, 307, 313, 314, 339, 339, 341, 347, 355, 364, 369, 374], "ζ = 1/2": [86, 91, 97, 105, 119, 124, 128, 129, 137, 149, 170, 172, 172, 175, 182, 187, 206, 227, 242, 243, 259, 268, 273, 275, 279, 281, 284, 291, 291, 297, 301, 308, 310, 312, 336, 338, 347, 352, 357, 362, 366, 367]}, "(0, 0, ζ)": {"ζ = 0": [0, 0, 0, 112, 112, 118, 124, 124, 128, 128, 131, 139, 182, 182, 223, 228, 228, 236, 236, 251, 252, 252, 255, 270, 270, 284, 286, 286, 302, 302, 305, 306, 309, 309, 335, 335, 335, 360, 360, 363, 383, 384], "ζ = 3/4*": [44, 44, 91, 104, 104, 124, 125, 125, 133, 134, 141, 141, 185, 185, 212, 221, 221, 240, 240, 252, 252, 254, 259, 268, 268, 283, 290, 290, 301, 302, 303, 303, 307, 307, 333, 333, 338, 355, 355, 366, 376, 385], "ζ = 3/2": [72, 72, 89, 89, 124, 124, 129, 130, 130, 157, 157, 161, 178, 186, 186, 217, 217, 237, 237, 253, 261, 261, 264, 264, 269, 284, 291, 291, 293, 299, 303, 303, 307, 307, 327, 327, 345, 350, 350, 364, 374, 384]}}, "density_of_states": {"bin_width_cm-1": 20, "percent_of_modes": [0, 0, 1, 2, 3, 7, 10, 4, 3, 6, 4, 3, 8, 8, 12, 10, 5, 6, 6, 1]}, "mean_frequency_cm-1": 237, "mean_frequency_by_element_cm-1": {"Cu": 142, "Cr": 229, "Ge": 158, "S": 274}, "debye_temperature_of_the_mean_frequency_K": 454, "widest_gap_cm-1": 13, "branch_groups": [{"branches": 34, "range_cm-1": [0, 314], "kinetic_energy_percent": {"S": 51, "Cr": 23, "Cu": 17}}, {"branches": 8, "range_cm-1": [327, 385], "kinetic_energy_percent": {"S": 82, "Cr": 15}}], "zero_point_energy_meV_per_atom": 44.1, "vibrational_free_energy_meV_per_atom": {"50 K": 44, "100 K": 42, "200 K": 30, "298 K": 8, "600 K": -100, "1000 K": -301}, "vibrational_entropy_J_per_K_mol_atoms": {"50 K": 1.5, "100 K": 6.3, "200 K": 17.1, "298 K": 25.4, "600 K": 41.8, "1000 K": 54.3}, "isochoric_heat_capacity_J_per_K_mol_atoms": {"50 K": 3.7, "100 K": 11.1, "200 K": 19.4, "298 K": 22.1, "600 K": 24.2, "1000 K": 24.7}, "isochoric_specific_heat_at_298_K_J_per_g_K": 0.506, "mean_on_site_force_constant_N_per_m": {"Cu": 87, "Cr": 182, "Ge": 126, "S": 152}, "rms_displacement_along_one_axis_at_298_K_Å": {"Cu": 0.093, "Cr": 0.076, "Ge": 0.085, "S": 0.078}, "rms_displacement_along_one_axis_at_0_K_Å": {"Cu": 0.046, "Cr": 0.042, "Ge": 0.042, "S": 0.047}, "rms_displacement_by_axis_at_298_K_Å": {"Cu": {"c": 0.089, "perpendicular to c": 0.094}, "Cr": {"c": 0.074, "perpendicular to c": 0.077}, "Ge": {"c": 0.077, "perpendicular to c": 0.088}, "S": {"c": 0.077, "perpendicular to c": 0.078}}}, "structure": {"cell": {"a": 6.971, "c": 17.23}, "sites": [["Cu", "6c", 0, 0, 0.3728], ["Cr", "9d", 0.5, 0, 0.5], ["Ge", "3a", 0, 0, 0], ["S", "6c", 0, 0, 0.2417], ["S", "18h", 0.1578, 0.8422, 0.0867]], "relaxed_in": "r²SCAN", "starting_structure": "a guess, made by putting other elements into another crystal's structure, and relaxing or resizing it with learned potentials"}, "ground_state": {"method": "r²SCAN", "program": "dft", "energy_above_hull_meV_per_atom": 0, "magnetic_order": "antiferromagnetic"}, "notes_on_the_results": {"notes": ["The zone's boundary is listed only where a wave doubles the cell. The softest mode there has 37% of its kinetic energy on S, 25% on Ge, 21% on Cr and 17% on Cu, and moves the atoms mostly perpendicular to c. Ge moves furthest.", "The forces are those of its calculated antiferromagnetic order at 0 K."]}, "run_times": {"this_property": ["r²SCAN single point, 48 runs (spin-polarised): from 43 s (28 atoms, 256 k-points) to 8.3 min (56 atoms, 128 k-points) on 16 vCPUs, summing to 3.2 h.", "phonopy, phonon spectrum and thermal properties from given force constants (14 atoms): 3 s on 4 vCPUs (AMD EPYC).", "phonopy, phonon density of states from given force constants (14 atoms): 2 s on 4 vCPUs (AMD EPYC).", "phonopy, phonon dispersion from given force constants (14 atoms): 2 s on 4 vCPUs (AMD EPYC).", "Together these used 51 vCPU-hours."]}}